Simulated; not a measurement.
{"formula": "FrMg4Bi2Sb", "space_group": "P4/mmm", "property": "band gap", "method": {"name": "HSE06, without phonons or spin–orbit coupling, but for the values that name the coupling", "program": "dft", "known_error": "In our tests on 56 compounds of Tl, Pb or Bi, HSE06 without spin–orbit coupling missed the measured gap by 0.5 eV on average, and was usually too wide."}, "notes": ["The change that spin–orbit coupling makes to the gap is from HSE06 made self-consistent with it.", "The gap with the coupling is the one to compare with measurement.", "In our tests on 16 gaps under 4 eV, HSE06 with the coupling was 0.2 eV narrower than measured on average, and it can be 1 eV narrower in an ionic crystal.", "The remaining notes are on the crystal's structure and ground state.", "Nearly all the compounds of Fr from which the hull is built are copies of like elements' compounds, so a missing competing phase is likelier than usual.", "The ground state's two gaps alone don't show whether spin–orbit coupling has inverted the bands."], "values": {"band_gap_eV": 1.34, "gap_type": "direct", "valence_top_at": "Γ", "conduction_bottom_at": "Γ", "least_direct_gap_eV": 1.34, "band_gap_with_spin_orbit_eV": 0.78, "least_direct_gap_with_spin_orbit_eV": 0.78}, "structure": {"cell": {"a": 4.766, "c": 11.587}, "sites": [["Fr", "1a", 0, 0, 0], ["Mg", "4i", 0, 0.5, 0.3434], ["Bi", "2h", 0.5, 0.5, 0.2037], ["Sb", "1b", 0, 0, 0.5]], "relaxed_in": "r²SCAN+rVV10", "starting_structure": "a guess, made by putting other elements into another crystal's structure, with its cell estimated from like compounds, by learned potentials and a fit to DFT's volumes"}, "ground_state": {"method": "r²SCAN+rVV10", "program": "dft", "energy_above_hull_meV_per_atom": 0, "band_gap_eV": 1.18, "band_gap_with_spin_orbit_eV": 0.67, "magnetic_order": "none"}, "run_times": {"this_property": ["HSE06 single point with band energies, 2 runs (8 atoms): 16 s (64 k-points, bands at 1 k-point) and 19 s (36 k-points, bands at 4 k-points) on 16 vCPUs (Intel Xeon).", "HSE06+SOC single point (8 atoms, 36 k-points): 1.7 min on 32 vCPUs (AMD EPYC).", "Together these used 63 vCPU-minutes."]}}